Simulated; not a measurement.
{"formula": "Sr2Ca3P4", "space_group": "P2_1/c", "property": "infrared spectrum", "method": {"name": "r²SCAN, from the harmonic vibrations at Γ and the Born charges", "program": "dft", "known_error": "In our tests of r²SCAN on 200 measured infrared and Raman lines of 41 crystals, half of the frequencies were within 1.6% and nine in ten within 7%, soft ones worst, but no intensity was compared with a measurement."}, "notes": ["By symmetry, the optical modes are 12Ag + 12Bg, seen in Raman spectra alone; and 14Au + 13Bu, seen in infrared spectra alone.", "Only a few kinds of bond are examined in naming a mode's motion, so it may also stretch others.", "The lines are at their harmonic, transverse frequencies. Stability away from Γ wasn't calculated. Intensities are areas, averaged over directions and for a mole of the formula as it's written. A relative one has the largest as 100, and is null where symmetry forbids the line. Brackets give the direction of the field that is absorbed. Only the main shares of the kinetic energy are given.", "The remaining notes are on the crystal's structure and ground state.", "The gap in r²SCAN is typically 20 to 30% too narrow, by our tests."], "values": {"infrared_active_lines": 27, "strongest_line_cm-1": 243, "its_intensity_km_per_mol": 818, "total_intensity_km_per_mol": 4499, "highest_polar_longitudinal_frequency_cm-1": 315, "lines": [{"frequency_cm-1": 67, "symmetry": "Au (∥ b)", "relative_intensity": 6, "raman_active": false, "kinetic_energy": "Sr 60%, P 21%, Ca 19%"}, {"frequency_cm-1": 67, "symmetry": "Ag", "relative_intensity": null, "raman_active": true, "kinetic_energy": "Sr 87%"}, {"frequency_cm-1": 79, "symmetry": "Bg", "relative_intensity": null, "raman_active": true, "kinetic_energy": "Sr 71%, Ca 20%"}, {"frequency_cm-1": 88, "symmetry": "Au (∥ b)", "relative_intensity": 4, "raman_active": false, "kinetic_energy": "Sr 53%, Ca 41%"}, {"frequency_cm-1": 92, "symmetry": "Bu (⊥ b)", "relative_intensity": 4, "raman_active": false, "kinetic_energy": "Sr 81%, Ca 17%"}, {"frequency_cm-1": 101, "symmetry": "Bu (⊥ b)", "relative_intensity": 3, "raman_active": false, "kinetic_energy": "Ca 61%, Sr 27%"}, {"frequency_cm-1": 106, "symmetry": "Ag", "relative_intensity": null, "raman_active": true, "kinetic_energy": "Sr 81%, Ca 19%"}, {"frequency_cm-1": 110, "symmetry": "Bg", "relative_intensity": null, "raman_active": true, "kinetic_energy": "Sr 89%"}, {"frequency_cm-1": 121, "symmetry": "Ag", "relative_intensity": null, "raman_active": true, "kinetic_energy": "Sr 93%"}, {"frequency_cm-1": 122, "symmetry": "Au (∥ b)", "relative_intensity": 3, "raman_active": false, "kinetic_energy": "Ca 47%, Sr 39%"}, {"frequency_cm-1": 126, "symmetry": "Bu (⊥ b)", "relative_intensity": 13, "raman_active": false, "kinetic_energy": "P 51%, Sr 30%, Ca 19%"}, {"frequency_cm-1": 132, "symmetry": "Bg", "relative_intensity": null, "raman_active": true, "kinetic_energy": "Sr 84%"}, {"frequency_cm-1": 134, "symmetry": "Au (∥ b)", "relative_intensity": 8, "raman_active": false, "kinetic_energy": "Ca 37%, P 34%, Sr 30%"}, {"frequency_cm-1": 136, "symmetry": "Ag", "relative_intensity": null, "raman_active": true, "kinetic_energy": "Ca 77%"}, {"frequency_cm-1": 136, "symmetry": "Bu (⊥ b)", "relative_intensity": 12, "raman_active": false, "kinetic_energy": "Ca 45%, Sr 38%, P 17%"}, {"frequency_cm-1": 143, "symmetry": "Au (∥ b)", "relative_intensity": 6, "raman_active": false, "kinetic_energy": "P 57%, Ca 41%"}, {"frequency_cm-1": 152, "symmetry": "Bg", "relative_intensity": null, "raman_active": true, "kinetic_energy": "P 82%", "motion": "turns P₂ groups"}, {"frequency_cm-1": 156, "symmetry": "Bu (⊥ b)", "relative_intensity": 54, "raman_active": false, "kinetic_energy": "P 48%, Ca 31%, Sr 21%"}, {"frequency_cm-1": 157, "symmetry": "Ag", "relative_intensity": null, "raman_active": true, "kinetic_energy": "Ca 70%, P 29%"}, {"frequency_cm-1": 157, "symmetry": "Bg", "relative_intensity": null, "raman_active": true, "kinetic_energy": "Ca 75%"}, {"frequency_cm-1": 158, "symmetry": "Au (∥ b)", "relative_intensity": 16, "raman_active": false, "kinetic_energy": "Ca 42%, P 37%, Sr 20%"}, {"frequency_cm-1": 165, "symmetry": "Au (∥ b)", "relative_intensity": 3, "raman_active": false, "kinetic_energy": "P 61%, Ca 28%", "motion": "shifts P₂ groups"}, {"frequency_cm-1": 166, "symmetry": "Bu (⊥ b)", "relative_intensity": 25, "raman_active": false, "kinetic_energy": "P 74%, Ca 26%", "motion": "shifts P₂ groups"}, {"frequency_cm-1": 166, "symmetry": "Au (∥ b)", "relative_intensity": 14, "raman_active": false, "kinetic_energy": "Ca 75%, P 23%"}, {"frequency_cm-1": 171, "symmetry": "Bu (⊥ b)", "relative_intensity": 12, "raman_active": false, "kinetic_energy": "Ca 73%, P 19%"}, {"frequency_cm-1": 171, "symmetry": "Ag", "relative_intensity": null, "raman_active": true, "kinetic_energy": "P 96%", "motion": "turns P₂ groups"}, {"frequency_cm-1": 182, "symmetry": "Au (∥ b)", "relative_intensity": 21, "raman_active": false, "kinetic_energy": "Ca 48%, P 40%"}, {"frequency_cm-1": 183, "symmetry": "Bg", "relative_intensity": null, "raman_active": true, "kinetic_energy": "P 71%, Ca 27%", "motion": "turns P₂ groups"}, {"frequency_cm-1": 187, "symmetry": "Bu (⊥ b)", "relative_intensity": 7, "raman_active": false, "kinetic_energy": "Ca 85%"}, {"frequency_cm-1": 190, "symmetry": "Bu (⊥ b)", "relative_intensity": 51, "raman_active": false, "kinetic_energy": "Ca 80%, P 16%"}, {"frequency_cm-1": 198, "symmetry": "Bg", "relative_intensity": null, "raman_active": true, "kinetic_energy": "Ca 41%, P 39%, Sr 21%"}, {"frequency_cm-1": 205, "symmetry": "Au (∥ b)", "relative_intensity": 0, "raman_active": false, "kinetic_energy": "P 56%, Ca 42%"}, {"frequency_cm-1": 206, "symmetry": "Ag", "relative_intensity": null, "raman_active": true, "kinetic_energy": "P 72%, Ca 25%", "motion": "turns P₂ groups"}, {"frequency_cm-1": 210, "symmetry": "Ag", "relative_intensity": null, "raman_active": true, "kinetic_energy": "P 88%"}, {"frequency_cm-1": 213, "symmetry": "Ag", "relative_intensity": null, "raman_active": true, "kinetic_energy": "P 59%, Ca 31%"}, {"frequency_cm-1": 216, "symmetry": "Au (∥ b)", "relative_intensity": 36, "raman_active": false, "kinetic_energy": "P 40%, Ca 37%, Sr 24%"}, {"frequency_cm-1": 216, "symmetry": "Bg", "relative_intensity": null, "raman_active": true, "kinetic_energy": "P 55%, Ca 37%"}, {"frequency_cm-1": 222, "symmetry": "Bg", "relative_intensity": null, "raman_active": true, "kinetic_energy": "P 56%, Ca 43%"}, {"frequency_cm-1": 229, "symmetry": "Bu (⊥ b)", "relative_intensity": 52, "raman_active": false, "kinetic_energy": "P 86%"}, {"frequency_cm-1": 230, "symmetry": "Au (∥ b)", "relative_intensity": 1, "raman_active": false, "kinetic_energy": "P 83%"}, {"frequency_cm-1": 243, "symmetry": "Bu (⊥ b)", "relative_intensity": 100, "raman_active": false, "kinetic_energy": "P 62%, Ca 36%"}, {"frequency_cm-1": 245, "symmetry": "Au (∥ b)", "relative_intensity": 0, "raman_active": false, "kinetic_energy": "P 55%, Ca 43%"}, {"frequency_cm-1": 253, "symmetry": "Bu (⊥ b)", "relative_intensity": 15, "raman_active": false, "kinetic_energy": "P 57%, Ca 39%"}, {"frequency_cm-1": 256, "symmetry": "Ag", "relative_intensity": null, "raman_active": true, "kinetic_energy": "P 68%, Ca 29%"}, {"frequency_cm-1": 262, "symmetry": "Bg", "relative_intensity": null, "raman_active": true, "kinetic_energy": "P 87%"}, {"frequency_cm-1": 272, "symmetry": "Au (∥ b)", "relative_intensity": 62, "raman_active": false, "kinetic_energy": "Ca 56%, P 43%"}, {"frequency_cm-1": 276, "symmetry": "Ag", "relative_intensity": null, "raman_active": true, "kinetic_energy": "P 67%, Ca 31%"}, {"frequency_cm-1": 278, "symmetry": "Bu (⊥ b)", "relative_intensity": 21, "raman_active": false, "kinetic_energy": "P 82%, Ca 18%"}, {"frequency_cm-1": 292, "symmetry": "Bg", "relative_intensity": null, "raman_active": true, "kinetic_energy": "P 73%, Ca 26%"}, {"frequency_cm-1": 381, "symmetry": "Ag", "relative_intensity": null, "raman_active": true, "kinetic_energy": "P 100%", "motion": "stretches P–P"}, {"frequency_cm-1": 384, "symmetry": "Bg", "relative_intensity": null, "raman_active": true, "kinetic_energy": "P 100%", "motion": "stretches P–P"}]}, "structure": {"cell": {"a": 8.281, "b": 7.725, "c": 7.675, "beta": 113.98}, "sites": [["Sr", "4e", 0.3084, 0.1805, 0.4505], ["Ca", "2a", 0, 0, 0], ["Ca", "4e", 0.2844, 0.6518, 0.2859], ["P", "4e", 0.0054, 0.106, 0.6074], ["P", "4e", 0.3939, 0.5364, 0.6762]], "relaxed_in": "r²SCAN", "starting_structure": "a guess, made by putting other elements into another crystal's structure, and relaxing or resizing it with learned potentials"}, "ground_state": {"method": "r²SCAN", "program": "dft", "energy_above_hull_meV_per_atom": 0, "magnetic_order": "none"}, "notes_on_the_results": {"notes": ["The Born charges, as means over directions and each element's atoms, are 2.30 for Sr, 2.21 for Ca and −2.80 for P. A line's dipole needn't follow from the mean Born charges, since their principal values run from −3.39 to −2.16 for P."]}, "run_times": {"this_property": ["r²SCAN DFPT Γ-point phonons, permittivity and Born charges with their ground state (18 atoms, 48 k-points, further k-points of its own for the field's response): 1.9 min on 16 vCPUs (AMD EPYC)."]}}